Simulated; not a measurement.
{"property": "how strain changes a point defect's energies", "host": "β-Ga2O3", "formula": "Ga2O3", "defect": "C on a site of O paired with Ge on a site of Ga", "symbol": "C_O–Ge_Ga", "method": "Plane-wave PAW DFT, in a supercell of 170 sites with one k-point away from Γ, Gaussian smearing of 0.01 eV and no symmetry, at 0 K and without vibrations, dispersion or spin–orbit coupling. Each charge starts from its own lowest site, structure and spin, which a search of many sites, rebonded shapes and random moves had found in r²SCAN and HSE06, without strain and with an older build. HSE06 relaxed the atoms to 0.005 eV/Å without strain, and to 0.01 at each strain of the series. DD-r²SCAN and r²SCAN each moved the atoms again, without strain. Each method has its own lattice and elastic constants, and its cutoff's middle is 510 eV in HSE06, 570 eV in DD-r²SCAN and 570 eV in r²SCAN. DD-r²SCAN is a dielectric-dependent global hybrid on r²SCAN, whose 26.5% of exact exchange is the inverse of r²SCAN's optical permittivity. G₀W₀ gives only the slope of the host's gap, on r²SCAN's orbitals and lattice and among 4×2×2 k-points, and warned that its gap or screening isn't converged. Each relaxed cell was searched for lower electronic states, with an open shell's net spin held. A strained one starts from the unstrained structure and magnetic order, so another form may come lower under strain. Dipoles come from the stress less the perfect supercell's, averaged over the defect's own symmetry. Charged formation energies have Kumagai and Oba's correction, with r²SCAN's static permittivity and its slope in the strain. Their dipoles take the band edge's own slope, in place of the program's estimated offset.", "known_error": "Against measurements, and as a share of their mean size, HSE06 missed the volumes of 12 dopants in Si, Ge, GaAs and diamond by 20% on average, the pressure shifts of 16 levels in Si, Ge, GaAs and InP by 19%, and the traceless dipoles of 6 defects in Si and diamond by 26%, with every clear sign right. Most of those levels' shifts are largely the band's own. No other host was checked, and so no oxide or nitride.", "definitions": "Strain and stress are positive in tension. The conventional cell's a lies along x and its b in the plane of x and y, and tensors are listed as xx, yy, zz, yz, xz and xy. The elastic dipole is minus the formation energy's slope in the strain, with the atoms' chemical potentials fixed. The relaxation volume is that energy's slope in the pressure, where 1 Å³ is 6.24 meV/GPa. It's the crystal's change of volume at a fixed number of sites. An atom's listed neighbours are only its nearest, and may leave out bonds that are over about a tenth longer. A charged defect's values depend on where its electrons go, and have the Fermi level tied to the valence band's top unless they name the conduction band. Where a strain splits either edge, dipoles and slopes take its mean, while the series takes the highest valence state and the lowest conduction one. Under biaxial strain the crystal is a film on the named plane with a free face, and under uniaxial stress a bar along the named direction with free sides, both by linear elasticity. The values hold only for the printed form and its copies under the host's symmetry. Any form on an unlike site or along an unlike bond wasn't strained, though it can lie close in energy and have slopes of the other sign.", "notes": ["By the search it can also take the charge +5 and +7, at which it wasn't strained.", "All the methods share a supercell and k-point that needn't have the host's symmetry. Where an unpaired electron has nearly equal orbitals to choose from, that can pick one or turn the dipole."], "host_crystal": {"space_group": "C2/m", "a_b_c_Å": {"HSE06": [12.279, 3.042, 5.808], "DD-r²SCAN": [12.163, 3.017, 5.77], "r²SCAN": [12.256, 3.04, 5.809]}, "β_in_HSE06_degrees": 103.8, "volume_per_atom_Å3": {"HSE06": 10.53, "DD-r²SCAN": 10.28, "r²SCAN": 10.51}, "bulk_modulus_GPa": {"HSE06": 181, "DD-r²SCAN": 197, "r²SCAN": 181}, "elastic_constants_in_HSE06_GPa": {"C11": 246, "C12": 127, "C13": 135, "C15": -19, "C22": 357, "C23": 81, "C25": 14, "C33": 358, "C35": 8, "C44": 52, "C46": 18, "C55": 76, "C66": 99}, "band_gap_eV": {"HSE06": 4.19, "DD-r²SCAN": 5.74, "r²SCAN": 3.02}, "gap_under_pressure_meV_per_GPa": {"HSE06": 46.3, "DD-r²SCAN": 44.7, "r²SCAN": 45.0, "G₀W₀": 53.8}, "dipole_to_add_per_unit_charge_for_the_conduction_band_in_HSE06_eV": [8.4, 7.8, 9.0, 0.0, -0.6, 0.0]}, "states": [{"charge": 1, "net_spin_μB": 0, "structure_in_HSE06": {"point_group_within_0.1_Å": "1", "in_words": "One C has 1 O at 1.55 Å, 1 Ge at 1.91 Å and 2 Ga at 1.97 to 2.01 Å, and lies 0.60 Å from a site of O, which in the perfect crystal has 3 neighbours at a mean 1.87 Å. One Ge has 3 O at 1.78 to 1.81 Å and 1 C at 1.91 Å, and lies on a site of Ga, which in the perfect crystal has 4 neighbours at a mean 1.84 Å. The host's other largest moves are O by 0.66 Å.", "nearest_atoms_Å": ["Ge -0.45 -0.75 -0.39", "C 0.45 0.75 0.39", "O 0.11 0.75 1.90", "O -0.89 -0.74 -2.12", "O 0.45 -2.27 -0.22", "O -1.87 -0.82 0.73", "Ga -0.47 2.29 -0.42", "Ga 2.43 0.77 0.11"]}, "Bader_charges_and_volumes_in_HSE06": "C -0.77 e and 10.9 Å³; Ge +2.22 e and 8.5 Å³; the perfect host's Ga +2.01 e and 7.7 Å³; the perfect host's O -1.34 e and 12.4 Å³", "elastic_dipole_eV": {"HSE06": [9.5, 8.5, -7.8, -0.6, 0.7, 0.3], "DD-r²SCAN": [10.2, 9.0, -8.0, -0.6, 0.9, 0.3], "r²SCAN": [9.2, 8.4, -7.4, -0.5, 0.7, 0.2]}, "relaxation_volume_Å3": {"HSE06": 4.0, "DD-r²SCAN": 4.1, "r²SCAN": 4.0}, "relaxation_volume_with_the_Fermi_level_at_the_conduction_band_Å3": {"HSE06": 11.4, "DD-r²SCAN": 11.2, "r²SCAN": 11.3}, "slopes_of_the_formation_energy": {"meV_per_%_of_biaxial_strain": {"(0 0 1)": {"HSE06": -228, "DD-r²SCAN": -244, "r²SCAN": -224}}, "meV_per_%_of_strain_under_uniaxial_stress": {"[1 0 0]": {"HSE06": -96, "DD-r²SCAN": -106, "r²SCAN": -94}}}}, {"charge": 0, "net_spin_μB": 1, "structure_in_HSE06": {"point_group_within_0.04_Å": "1", "in_words": "One C has 1 Ge at 1.83 Å and 2 Ga at 1.90 to 1.94 Å, and lies on a site of O, which in the perfect crystal has 3 neighbours at a mean 1.87 Å. One Ge has 3 O at 1.79 to 1.81 Å and 1 C at 1.83 Å, and lies on a site of Ga, which in the perfect crystal has 4 neighbours at a mean 1.84 Å. The largest moments, in μB, are 0.65 on C.", "nearest_atoms_Å": ["Ge -0.51 -0.75 -0.16", "C 0.50 0.75 0.16", "O -1.02 -0.79 -1.87", "O 0.40 -2.27 0.09", "O -1.86 -0.81 1.05", "Ga -0.53 2.31 -0.16", "Ga 2.42 0.77 0.41"]}, "Bader_charges_and_volumes_in_HSE06": "C -1.27 e and 13.7 Å³; Ge +2.23 e and 8.4 Å³", "elastic_dipole_eV": {"HSE06": [4.0, 7.6, 0.2, 0.1, 0.8, 0.1], "DD-r²SCAN": [4.4, 8.0, 0.4, 0.1, 0.9, 0.1], "r²SCAN": [4.0, 7.5, 0.3, 0.1, 0.8, 0.1]}, "relaxation_volume_Å3": {"HSE06": 3.6, "DD-r²SCAN": 3.6, "r²SCAN": 3.6}, "slopes_of_the_formation_energy": {"meV_per_%_of_biaxial_strain": {"(0 0 1)": {"HSE06": -116, "DD-r²SCAN": -123, "r²SCAN": -114}}, "meV_per_%_of_strain_under_uniaxial_stress": {"[1 0 0]": {"HSE06": -20, "DD-r²SCAN": -22, "r²SCAN": -20}}}}, {"charge": -1, "net_spin_μB": 0, "structure_in_HSE06": {"point_group_within_0.1_Å": "m", "in_words": "One Ge has 3 O at 1.81 to 1.82 Å and 1 C at 1.82 Å, and lies on a site of Ga, which in the perfect crystal has 4 neighbours at a mean 1.84 Å. One C has 1 Ge at 1.82 Å and 3 Ga at 1.95 to 1.99 Å, and lies on a site of O, which in the perfect crystal has 4 neighbours at a mean 2.01 Å.", "nearest_atoms_Å": ["Ge 0.66 0.00 -0.63", "C -0.67 0.00 0.62", "O 0.33 0.00 -2.41", "O 1.71 -1.48 -0.47", "O 1.71 1.48 -0.47", "Ga -2.45 0.00 -0.15", "Ga -0.80 1.45 1.97", "Ga -0.80 -1.45 1.97"]}, "Bader_charges_and_volumes_in_HSE06": "Ge +2.16 e and 8.8 Å³; C -1.62 e and 13.2 Å³", "elastic_dipole_eV": {"HSE06": [10.8, 7.8, 7.2, 0.0, 0.3, 0.0], "DD-r²SCAN": [11.3, 8.3, 7.7, 0.0, 0.3, 0.0], "r²SCAN": [10.9, 7.9, 7.1, 0.0, 0.4, 0.0]}, "relaxation_volume_Å3": {"HSE06": 8.0, "DD-r²SCAN": 7.7, "r²SCAN": 8.0}, "relaxation_volume_with_the_Fermi_level_at_the_conduction_band_Å3": {"HSE06": 0.5, "DD-r²SCAN": 0.5, "r²SCAN": 0.8}, "slopes_of_the_formation_energy": {"meV_per_%_of_biaxial_strain": {"(0 0 1)": {"HSE06": -143, "DD-r²SCAN": -148, "r²SCAN": -144}}, "meV_per_%_of_strain_under_uniaxial_stress": {"[1 0 0]": {"HSE06": -63, "DD-r²SCAN": -65, "r²SCAN": -65}}}}], "levels": [{"transition": "(+1/0)", "above_the_valence_band_eV": {"HSE06": 3.08, "DD-r²SCAN": 3.54, "r²SCAN": 1.98}, "growth_of_its_distance_from_the_valence_band_meV_per_GPa": {"HSE06": -3, "DD-r²SCAN": -3, "r²SCAN": -3}, "growth_of_its_distance_from_the_conduction_band_meV_per_GPa": {"HSE06": 49, "DD-r²SCAN": 48, "r²SCAN": 48}}, {"transition": "(0/-1)", "notes": ["These charges' lowest forms are different centres, on unlike sites, along unlike axes or with their parts exchanged. So this level and its shifts hold only if the defect can move from one to the other."], "above_the_valence_band_eV": {"HSE06": 3.4, "DD-r²SCAN": 4.38, "r²SCAN": 2.68}, "growth_of_its_distance_from_the_valence_band_meV_per_GPa": {"HSE06": 27, "DD-r²SCAN": 26, "r²SCAN": 28}, "growth_of_its_distance_from_the_conduction_band_meV_per_GPa": {"HSE06": 19, "DD-r²SCAN": 19, "r²SCAN": 17}}], "agreement_of_the_methods": "Each of the defect's volumes and slopes has 3 methods. Of the 14 that aren't close to zero, they agree on every sign, and their range is a median 5% of the largest size. They agree on the order of the charges' volumes.", "series_in_HSE06": {"hydrostatic_pressure": {"volume_change_%": [-1.5, 0.0, 1.5], "pressure_GPa": [2.8, 0.0, -2.63], "band_gap_eV": [4.316, 4.19, 4.065], "charge_+1": {"change_in_formation_energy_meV": [68, 0, -67], "the_same_at_the_conduction_band_meV": [193, 0, -192], "mean_distance_from_C_to_its_1_nearest_O_Å": [1.548, 1.548, 1.548], "mean_distance_from_Ge_to_its_3_nearest_O_Å": [1.785, 1.79, 1.796]}, "charge_0": {"change_in_formation_energy_meV": [60, 0, -60], "mean_distance_from_C_to_its_1_nearest_Ge_Å": [1.828, 1.835, 1.842], "mean_distance_from_Ge_to_its_3_nearest_O_Å": [1.793, 1.798, 1.803]}, "charge_-1": {"change_in_formation_energy_meV": [135, 0, -135], "mean_distance_from_Ge_to_its_3_nearest_O_Å": [1.809, 1.814, 1.819], "mean_distance_from_C_to_its_1_nearest_Ge_Å": [1.81, 1.821, 1.832]}, "(+1/0)_above_the_valence_band_eV": [3.073, 3.08, 3.087], "(0/-1)_between_different_centres_above_the_valence_band_eV": [3.476, 3.401, 3.326]}, "biaxial_strain_on_(0 0 1)": {"strain_%": [-2.0, -1.0, 0.0, 1.0, 2.0], "stress_GPa": [-7.17, -3.62, 0.0, 3.62, 7.17], "volume_change_per_unit_strain": 1.39, "band_gap_eV": [4.386, 4.293, 4.19, 4.038, 3.861], "rise_of_the_valence_top_beyond_its_mean_slope_meV": [-2, -1, 0, 41, 98], "charge_+1": {"change_in_formation_energy_meV": [475, 231, 0, -184, -351], "the_same_at_the_conduction_band_meV": [671, 334, 0, -336, -680], "mean_distance_from_C_to_its_1_nearest_O_Å": [1.553, 1.551, 1.548, 1.545, 1.541], "mean_distance_from_Ge_to_its_3_nearest_O_Å": [1.784, 1.787, 1.79, 1.794, 1.797]}, "charge_0": {"change_in_formation_energy_meV": [230, 116, 0, -116, -232], "mean_distance_from_C_to_its_1_nearest_Ge_Å": [1.816, 1.825, 1.835, 1.846, 1.857], "mean_distance_from_Ge_to_its_3_nearest_O_Å": [1.793, 1.795, 1.798, 1.801, 1.804]}, "charge_-1": {"change_in_formation_energy_meV": [290, 144, 0, -184, -385], "mean_distance_from_Ge_to_its_3_nearest_O_Å": [1.804, 1.809, 1.814, 1.819, 1.824], "mean_distance_from_C_to_its_1_nearest_Ge_Å": [1.805, 1.812, 1.821, 1.829, 1.838]}, "(+1/0)_above_the_valence_band_eV": [2.835, 2.964, 3.08, 3.148, 3.198], "(0/-1)_between_different_centres_above_the_valence_band_eV": [3.462, 3.43, 3.401, 3.333, 3.249]}, "uniaxial_stress_along_[1 0 0]": {"strain_%": [-1.0, 0.0, 1.0], "stress_GPa": [-1.6, 0.0, 1.59], "volume_change_per_unit_strain": 0.39, "band_gap_eV": [4.221, 4.19, 4.157], "charge_+1": {"change_in_formation_energy_meV": [98, 0, -93], "the_same_at_the_conduction_band_meV": [129, 0, -126], "mean_distance_from_C_to_its_1_nearest_O_Å": [1.55, 1.548, 1.546], "mean_distance_from_Ge_to_its_3_nearest_O_Å": [1.789, 1.79, 1.792]}, "charge_0": {"change_in_formation_energy_meV": [20, 0, -19], "mean_distance_from_C_to_its_1_nearest_Ge_Å": [1.833, 1.835, 1.837], "mean_distance_from_Ge_to_its_3_nearest_O_Å": [1.797, 1.798, 1.799]}, "charge_-1": {"change_in_formation_energy_meV": [64, 0, -66], "mean_distance_from_Ge_to_its_3_nearest_O_Å": [1.814, 1.814, 1.814], "mean_distance_from_C_to_its_1_nearest_Ge_Å": [1.818, 1.821, 1.824]}, "(+1/0)_above_the_valence_band_eV": [3.002, 3.08, 3.154], "(0/-1)_between_different_centres_above_the_valence_band_eV": [3.445, 3.401, 3.354]}}, "run_times": ["HSE06 relaxation and search for lower states of the perfect supercell, in the DFT code (170 atoms): 29 s on one H200.", "HSE06 relaxation and search for lower states, in the DFT code, 3 runs (170 atoms): 31 s each on one H100.", "HSE06 relaxations and searches for lower states under strain of the perfect supercell, in the DFT code, 2 runs (170 atoms): 53 to 57 s each on one H200.", "HSE06 relaxations and searches for lower states under strain of the perfect supercell, in the DFT code (170 atoms): 91 s on one H100.", "HSE06 relaxations and searches for lower states under strain, in the DFT code, 3 runs (170 atoms): 191 to 201 s each on one H100.", "DD-r²SCAN relaxation and search for lower states of the perfect supercell, in the DFT code (170 atoms): 42 s on one H200.", "DD-r²SCAN relaxation and search for lower states, in the DFT code, 3 runs (170 atoms): 39 to 42 s each on one H100.", "r²SCAN relaxation and search for lower states of the perfect supercell, in the DFT code (170 atoms): 139 s on 8 vCPUs (AMD EPYC).", "r²SCAN relaxation and search for lower states, in the DFT code, 3 runs (170 atoms): 180 to 538 s each on 8 vCPUs (Intel Xeon)."]}